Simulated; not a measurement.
{"property": "wetting of a surface by a metal: the energies of its first pseudomorphic layers", "metal": "V", "substrate": "Al(111)", "series": ["Whole layers on Al(111), by the metal", "Whole layers of V, by the substrate"], "slab": "The slab was cut from the bulk crystal, and its lowest 2 atoms are held. Its cell has 8 atoms.", "method": "Plane-wave PAW DFT in our DFT code, with a dipole correction, a 17×17 k-mesh and 0.15 eV of Gaussian smearing, from which the energies are extrapolated to none. r²SCAN+rVV10 (cutoff 450 eV) chose the structures. PBEsol (420 eV), rev-vdW-DF2 (420 eV) and RPBE (420 eV) relaxed those again wherever they give a value, with no wider search. Each of these has its own lattice constant. r²SCAN+rVV10 in VASP (600 eV) gives single points on r²SCAN+rVV10's structures, for which two starts of the spins were tried. In our DFT code each final energy had a search for lower electronic states with collinear spins, which doesn't try every magnetic order. There is no spin–orbit, zero-point or thermal term, and no vibrations were calculated. The free atom is in each method's lowest state, which needn't be the real atom's.", "search": "Each layer has one atom in the face's smallest cell. It was relaxed from each deep hollow of the best stack so far. Each method then relaxed the best again from a shifted start with no symmetry, while the other places may be saddles. The buried layer began as the first, with its atom and the substrate's top one swapped. The face's smallest cell allows nothing with a longer period, such as a slightly denser or looser layer, a dislocation, a ripple, or an alloy or antiferromagnetic order within a layer, any of which could lie lower. The clean face is unreconstructed too, which favours wetting where the real one reconstructs.", "definitions": "A layer's energy is the best stack's with it less the best without it, for each atom, over the unstrained bulk metal. If the first is negative, a whole layer is lower than large islands on this bare surface, so the metal wets it in equilibrium. If it's positive, this pseudomorphic layer alone doesn't wet.", "known_errors": "This method missed our own mark against measurements. In r²SCAN+rVV10 the first layer's sign gave the observed growth in 29 of 35 pairs, and wrongly said 'wets' in 1 and 'does not wet' in 5, while guessing that metals alone are wetted gets 29. Most of the latter misses are cobalt's. Real growth needn't be in equilibrium, and no nitride or carbide was among those pairs. On twelve of their own faces, metals' layers, which should be zero, were within 0.04 eV of it (about 1% of their cohesive energies). The smallest cell can hold a layer that isn't stable. Growing a stack layer by layer can miss a lower one. ", "doubts": ["Some of these results are doubtful; see the notes after them."], "layers'_energies_over_the_bulk_metal_eV": {"layer 1": {"r²SCAN+rVV10": 0.8, "PBEsol": 1.04, "rev-vdW-DF2": 1.03, "RPBE": 0.84}, "layer 2": {"r²SCAN+rVV10": -0.12, "PBEsol": -0.21, "rev-vdW-DF2": -0.22, "RPBE": -0.17}, "layer 3": {"r²SCAN+rVV10": 0.11, "PBEsol": 0.14, "rev-vdW-DF2": 0.14, "RPBE": 0.13}}, "agreement_on_the_sign": {"layer 1": "all 4 methods agree", "layer 2": "all 4 methods agree", "layer 3": "all 4 methods agree"}, "first_layer's_change_of_the_surface_energy_J_per_m2": {"r²SCAN+rVV10": 1.86, "PBEsol": 2.39, "rev-vdW-DF2": 2.33, "RPBE": 1.87}, "first_layer's_binding_against_free_atoms_eV": {"r²SCAN+rVV10": 4.11, "PBEsol": 4.93, "rev-vdW-DF2": 4.53, "RPBE": 3.99, "r²SCAN+rVV10 in VASP": 4.12}, "first_layer_buried_under_the_substrate's_top_layer_over_lying_on_it_eV": {"r²SCAN+rVV10": -1.03, "PBEsol": -1.15, "rev-vdW-DF2": -1.13, "RPBE": -1.0, "r²SCAN+rVV10 in VASP": -1.02}, "free_atom's_unpaired_electrons": {"r²SCAN+rVV10": 5.0, "PBEsol": 5.0, "rev-vdW-DF2": 5.0, "RPBE": 5.0, "r²SCAN+rVV10 in VASP": 5.0}, "bulk_metal_cohesive_energy_eV": {"r²SCAN+rVV10": 4.91, "PBEsol": 5.97, "rev-vdW-DF2": 5.56, "RPBE": 4.83}, "in_r²SCAN+rVV10": {"surface_cell_ang": [[2.821, 0.0], [1.41, 2.443]], "bulk_metal": "bcc, with a = 2.975 Å", "principal_strains_of_the_layers_percent": {"against its own bcc (110)": [16.1, -5.2], "against fcc (111) at the same volume per atom": [6.4, 6.4]}, "clean_slab": {"work_function_eV": 4.18}, "with 1 layer": {"neighbours_beneath_from_the_first_layer_up": ["3 Al at 2.69 Å, and straight above Al at a depth of 4.43 Å"], "top_layer's_other_places_over_this_one_eV": {"3 Al at 2.69 Å, and straight above Al at a depth of 6.75 Å": 0.0}, "Hirshfeld_moments_from_the_first_layer_up_muB": [2.33], "top_layer's_d_band_centre_within_-10_to_8_eV_of_the_Fermi_level_eV": 0.56, "work_function_eV": 4.16, "atoms_ang": ["Al 1.410 0.814 2.000", "Al 2.821 1.629 4.303", "Al 0.000 -0.002 6.604", "Al 1.410 0.811 8.913", "Al 2.821 1.624 11.220", "Al 0.000 -0.007 13.525", "Al 1.410 0.806 15.836", "Al 2.821 1.618 18.126", "V 5.642 3.246 20.265"]}, "with 2 layers": {"neighbours_beneath_from_the_first_layer_up": ["2 Al at 2.70 Å and 1 Al at 2.72 Å, and straight above Al at a depth of 4.46 Å", "2 V at 2.35 Å"], "top_layer's_other_places_over_this_one_eV": {"1 V at 2.28 Å": 0.18}, "Hirshfeld_moments_from_the_first_layer_up_muB": [-0.36, 1.82], "top_layer's_d_band_centre_within_-10_to_8_eV_of_the_Fermi_level_eV": 0.74, "work_function_eV": 3.93, "atoms_ang": ["Al 1.410 0.814 2.000", "Al 2.821 1.629 4.303", "Al 0.000 -0.004 6.614", "Al 1.410 0.805 8.931", "Al 2.821 1.613 11.244", "Al 0.000 -0.016 13.553", "Al 1.410 0.800 15.882", "Al 2.821 1.610 18.180", "V 5.642 3.268 20.342", "V 8.463 5.692 22.217"]}, "with 3 layers": {"neighbours_beneath_from_the_first_layer_up": ["2 Al at 2.68 Å and 1 Al at 2.71 Å, and straight above Al at a depth of 4.44 Å", "2 V at 2.43 Å", "2 V at 2.37 Å, and straight above V at a depth of 3.89 Å"], "Hirshfeld_moments_from_the_first_layer_up_muB": [-0.33, 0.47, -2.04], "top_layer's_d_band_centre_within_-10_to_8_eV_of_the_Fermi_level_eV": 0.68, "work_function_eV": 3.85, "atoms_ang": ["Al 1.410 0.814 2.000", "Al 2.821 1.629 4.303", "Al 0.000 -0.002 6.611", "Al 1.410 0.810 8.928", "Al 2.821 1.619 11.239", "Al 0.000 -0.004 13.547", "Al 1.410 0.825 15.872", "Al 2.821 1.643 18.172", "V 5.642 3.303 20.309", "V 8.463 5.720 22.294", "V 9.874 5.699 24.196"]}, "with the buried layer": {"top_atoms_ang": ["Al 0.000 0.008 13.471", "Al 1.410 0.824 15.801", "V 2.821 1.640 17.906", "Al 4.232 2.454 20.082"]}}, "notes_on_the_results": {"doubts": ["The program questioned the state or energy of the free atom in PBEsol (fractionally_occupied_shell) and the free atom in rev-vdW-DF2 (fractionally_occupied_shell)."]}, "run_times": ["r²SCAN+rVV10 relaxation of a bulk metal in our DFT code, 2 runs (1 atoms): 7 to 10 s each on 8 vCPUs (AMD EPYC).", "r²SCAN+rVV10 relaxation of a clean slab in our DFT code (8 atoms): 24 s on 16 vCPUs (AMD EPYC).", "r²SCAN+rVV10 relaxation of whole layers, with the search for lower states, in our DFT code, 8 runs (9 to 11 atoms): 83 to 311 s each on 8 vCPUs (AMD EPYC).", "r²SCAN+rVV10 relaxation of whole layers from a shifted start, with no symmetry, in our DFT code, 4 runs (9 to 11 atoms): 37 to 219 s each on 8 vCPUs (AMD EPYC).", "PBEsol relaxation of a bulk metal in our DFT code, 2 runs (1 atoms): 5 to 11 s each on 8 vCPUs (AMD EPYC).", "PBEsol relaxation of a clean slab in our DFT code (8 atoms): 3 s on 16 vCPUs (AMD EPYC).", "PBEsol relaxation of whole layers, with the search for lower states, in our DFT code, 4 runs (9 to 11 atoms): 54 to 224 s each on 8 vCPUs (AMD EPYC).", "PBEsol relaxation of whole layers from a shifted start, with no symmetry, in our DFT code, 4 runs (9 to 11 atoms): 33 to 255 s each on 8 vCPUs (AMD EPYC).", "rev-vdW-DF2 relaxation of a bulk metal in our DFT code, 2 runs (1 atoms): 6 to 11 s each on 8 vCPUs (AMD EPYC).", "rev-vdW-DF2 relaxation of a clean slab in our DFT code (8 atoms): 5 s on 16 vCPUs (AMD EPYC).", "rev-vdW-DF2 relaxation of whole layers, with the search for lower states, in our DFT code, 4 runs (9 to 11 atoms): 63 to 165 s each on 8 vCPUs (AMD EPYC).", "rev-vdW-DF2 relaxation of whole layers from a shifted start, with no symmetry, in our DFT code, 4 runs (9 to 11 atoms): 48 to 220 s each on 8 vCPUs (AMD EPYC).", "RPBE relaxation of a bulk metal in our DFT code, 2 runs (1 atoms): 6 to 10 s each on 8 vCPUs (AMD EPYC).", "RPBE relaxation of a clean slab in our DFT code (8 atoms): 4 s on 16 vCPUs (AMD EPYC).", "RPBE relaxation of whole layers, with the search for lower states, in our DFT code, 4 runs (9 to 11 atoms): 34 to 164 s each on 8 vCPUs (AMD EPYC).", "RPBE relaxation of whole layers from a shifted start, with no symmetry, in our DFT code, 4 runs (9 to 11 atoms): 37 to 185 s each on 8 vCPUs (AMD EPYC).", "r²SCAN+rVV10 single point of a clean slab, with the search for lower states, in our DFT code (8 atoms): 26 s on 16 vCPUs (AMD EPYC).", "r²SCAN+rVV10 states of a free atom in our DFT code (1 atoms): 68 s on 8 vCPUs (AMD EPYC).", "PBEsol single point of a clean slab, with the search for lower states, in our DFT code (8 atoms): 18 s on 16 vCPUs (AMD EPYC).", "PBEsol states of a free atom in our DFT code (1 atoms): 22 s on 8 vCPUs (AMD EPYC).", "rev-vdW-DF2 single point of a clean slab, with the search for lower states, in our DFT code (8 atoms): 20 s on 16 vCPUs (AMD EPYC).", "rev-vdW-DF2 states of a free atom in our DFT code (1 atoms): 48 s on 8 vCPUs (AMD EPYC).", "RPBE single point of a clean slab, with the search for lower states, in our DFT code (8 atoms): 19 s on 16 vCPUs (AMD EPYC).", "RPBE states of a free atom in our DFT code (1 atoms): 31 s on 8 vCPUs (AMD EPYC)."]}